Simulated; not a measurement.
{"formula": "Ti2AgGa3", "space_group": "Imm2", "property": "orbital make-up of the electronic states", "method": {"name": "r²SCAN, with Löwdin's projections of the states", "program": "our DFT code", "known_error": "In our tests on 61 crystals, our DFT code and VASP agreed within 0.05 eV on a centre and 1 point on a share nine times in ten, but another choice of orbitals often changes a share by 10 to 60% of itself, and typically moves a centre by 0.1 eV, or by 0.3 for an early metal's d and 0.7 for a metal's p."}, "notes": ["Our DFT code projects the states on free atoms' orbitals, made orthogonal by Löwdin's method, and our own script averages over energy, so counts and shares are approximate.", "A shell's centre is the mean energy of the middle 80% of its filled states, over all its element's atoms, and its marks are the means around their 10% and 90% points. Its count includes its share of the bonds, so a formally empty shell has one too.", "Energies are from the Fermi level, and states are counted down to −12 eV, or −17 for Ti 3d, Ga 4s and Ga 4p. A shell may have gaps between its marks, so its centre is a mean and needn't be a level. Weight in a distant band can pull a mark far out, and the centre too.", "Densities of states are of both spins, and are converged to about 5%, except beside narrow peaks and in dips. Those at the Fermi level are averaged over about 0.1 eV, so beside a steep edge they take in its tail.", "The rest of the states lies in shells that aren't named, such as most elements' outer s, or in no orbital, as between the atoms. Most metals' empty p shells aren't projected on, so their neighbours' counts and shares take in part of that weight."], "structure": {"cell": {"a": 4.319, "b": 5.907, "c": 7.475}, "sites": [["Ti", "4d", 0, 0.2464, 0], ["Ag", "2a", 0, 0, 0.3347], ["Ga", "2a", 0, 0, 0.6689], ["Ga", "2b", 0, 0.5, 0.3319], ["Ga", "2b", 0, 0.5, 0.6643]], "relaxed_in": "r²SCAN", "starting_structure": "a guess, made by putting other elements into a known structure and scaling its cell"}, "values": {"filled_shells": {"Ti 3d": {"electrons_per_atom": 2.9, "centre_eV": -1.62, "lower_mark_eV": -5.3, "upper_mark_eV": -0.3}, "Ag 4d": {"electrons_per_atom": 9.7, "centre_eV": -5.99, "lower_mark_eV": -6.8, "upper_mark_eV": -4.7}, "Ga 4s": {"electrons_per_atom": 1.1, "centre_eV": -7.48, "lower_mark_eV": -10.2, "upper_mark_eV": -3.1}, "Ga 4p": {"electrons_per_atom": 2.5, "centre_eV": -3.8, "lower_mark_eV": -8.2, "upper_mark_eV": -1.1}}, "states_at_the_fermi_level_per_eV_per_atom": 0.33, "mean_states_per_eV_per_atom_in_ranges_from_the_fermi_level": {"−1.5 to 0 eV": 0.56, "−0.3 to 0 eV": 0.34, "0 to 0.3 eV": 0.46, "0 to 1.5 eV": 0.87}, "shares_at_the_fermi_level_percent": {"Ti 3d": 79, "Ga 4p": 13, "Ag 4d": 3, "Ga 4s": 2, "the rest": 4}, "states_at_the_fermi_level_per_eV_per_atom_of_its_element": {"Ti 3d": 0.78, "Ag 4d": 0.057, "Ga 4s": 0.01, "Ga 4p": 0.084}}, "ground_state": {"method": "r²SCAN", "program": "our DFT code", "energy_above_hull_meV_per_atom": 124, "magnetic_order": "none"}, "notes_on_the_results": {"notes": ["Within 1.5 eV of the Fermi level the density of states, per eV and atom and averaged over about 0.1 eV, is highest (1.27) at +0.60 eV. Within 1.5 eV of the Fermi level it is lowest (0.29) at −0.10 eV.", "The remaining notes are on the crystal's structure and ground state.", "The crystal's relaxation began in space group Cm with 6 atoms in the primitive cell, and ended within 0.03 Å of the higher symmetry of space group Imm2."]}, "run_times": {"this_property": ["Our DFT code, r²SCAN single point with density of states (6 atoms, 10×10×10 k-mesh, 18×18×18 k-mesh for the density of states): 71 s on 16 vCPUs (AMD EPYC)."]}}